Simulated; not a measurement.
{"material": "Pbcn MgTe₂O₅(010) on R3m InSe(0001)", "family": "junctions of semiconductors and insulators", "design": {"substrate": "InSe R3m", "film": "MgTe2O5", "fit": 1}, "method": "One abrupt interface between two stoichiometric slabs in vacuum, at 0 K, with the film strained to the substrate. Indices are on the axes of each space group's standard setting. Each crystal was relaxed beforehand in r²SCAN+rVV10 in VASP. The learned potential PET-MAD ranked its faces and endings, and with D3 chose the arrangement, and but for magnetic metals and some other magnets set the film's thinning and inner displacements and each slab's far face, which DFT holds as they are. r²SCAN+rVV10 in our DFT code (PAW, 480 eV, dipole correction) relaxed up to 6 Å on each side of the interface, and the same atoms of each slab alone, for up to three pairs of endings. The values are those of the pair with the highest work of separation less the cost of its two cuts, which is the potential's less what the bare slabs gain in DFT. Band edges are those of the unstrained bulk crystals in HSE06, plus any spin–orbit shift from r²SCAN in VASP, lined up by the atoms' potentials in each slab's middle, and followed to the interface along any field there.", "check_against_measurements": {"summary": "The valence offsets were compared with published measurements on 103 pairs, whatever face was measured, and the conduction offsets on 40, many of them derived from measured gaps. They were 0.91 and 0.93 eV off (root mean square). Half of the valence offsets were within 0.38 eV, but 19 missed by over 1 eV, and the worst by 3.9 eV. Sorted afterwards, those with a face that is said to be made neutral by a partly filled plane, or with a warning of a field, did no better than predicting no change, and those with a gap of over 6 eV were about 1.2 eV off. The work and the dipole are unchecked. About a fifth of the library was added after this comparison: most of its magnets, ordered alloys and semimetals, every crystal of over 24 atoms, and those with Pr, Nd or a noble gas.", "properties": {"valence offset": {"bar": "missed, with a mean error in a change of 0.92 eV, against a bar of 0.35 and 1.76 for predicting no change", "least_change_taken_as_resolved": "0.95 eV"}, "conduction offset": {"bar": "missed, with a mean error in a change of 0.70 eV, against a bar of 0.35 and 1.42 for predicting no change", "least_change_taken_as_resolved": "0.95 eV"}}}, "known_limit": "Our DFT code often warns that a k-mesh, which is shifted off Γ, lacks the crystal's symmetry. For 107 bulk crystals with that warning, the HSE06 gaps were within 0.1 eV of VASP's. Its effect on the slabs is untested.", "warnings": ["Only those faces of MgTe₂O₅ that have small cells were tried, so it may have one of lower energy.", "Nothing tests how far the two crystals would react in time, or whether this interface could be grown. Other faces, endings or oxygen contents can give very different values."], "substrate": {"formula": "InSe", "space_group": "R3m", "lattice_lengths_A": [4.022, 4.022, 25.297], "face": "(0001)", "cells_in_the_ending": 1, "outer_planes_before_relaxing": "Se, In at 1.3 Å", "on_the_relaxed_bare_face": "each element's outermost atom lies at a depth of 0.0 Å for Se and 1.3 Å for In", "hse06_gap_eV": 1.12, "r2scan_rvv10_gap_without_spin_orbit_coupling_eV": 0.8, "spin_orbit_coupling_included": true, "bare_ionisation_energy_eV": 5.68, "bare_electron_affinity_eV": 4.56}, "film": {"formula": "MgTe2O5", "space_group": "Pbcn", "lattice_lengths_A": [7.217, 10.587, 5.939], "face": "(010)", "cells_in_the_ending": 1, "outer_planes_before_relaxing": "MgO₃, Te₂ at 1.0 Å, O₂ at 1.6 Å, O₂ at 2.5 Å", "on_the_relaxed_bare_face": "each element's outermost atom lies at a depth of 0.0 Å for O, 0.4 Å for Mg and 1.0 Å for Te", "note": "The lattice lengths are the unstrained crystal's, and the bare levels the strained film's.", "hse06_gap_eV": 3.27, "r2scan_rvv10_gap_without_spin_orbit_coupling_eV": 2.68, "spin_orbit_coupling_included": true, "bare_ionisation_energy_eV": 6.41, "bare_electron_affinity_eV": 3.14}, "fit": "2 cells of MgTe₂O₅(010) on 6 of InSe(0001), with [100] along [10-10], in 84.1 Å² and 200 atoms; the film is strained by +1.6% and −3.5% in the plane and −0.4% along its normal", "values": {"valence_offset_eV": -0.5, "conduction_offset_eV": 1.65, "work_of_separation_J_per_m2": 0.25, "shortest_distance_across_A": 3.04, "interface_dipole_eV": 0.23, "alignment": "straddling (type I), with the lower conduction edge in InSe and the higher valence edge in InSe"}, "standard_errors": {}, "definitions": {"valence_offset_eV": "The film's valence edge less the substrate's.", "conduction_offset_eV": "The film's conduction edge less the substrate's.", "work_of_separation_J_per_m2": "The energy to part the interface into two relaxed slabs, with the film still strained.", "shortest_distance_across_A": "The shortest distance between an atom of the substrate and one of the film.", "interface_dipole_eV": "How far joining raises the film's levels against the substrate's, from where a common vacuum level puts them."}, "search": ["the learned potential PET-MAD, with D3's dispersion, relaxed 32 placings, and has a work of separation of 0.26 J/m² for this one", "InSe ends, before relaxing and in one cell of its face, in Se, In at 1.3 Å", "MgTe₂O₅ ends, before relaxing and in one cell of its face, in MgO₃, Te₂ at 1.0 Å, O₂ at 1.6 Å, O₂ at 2.5 Å"], "other_endings": [], "bonding": "shortest distance across 3.04 Å (O–Se, the film's atom first); contacts within 1.17 times their covalent radii and 0.7 Å of both atoms' shortest: none", "structure": {"cell_A": [[0.0, 6.966, 0.0], [-12.066, 0.0, 0.0], [0.0, 0.0, 60.48]], "symbols": "Se In In Se Se In In Se Se In In Se Se In In Se Se In In Se Se In In Se Se In In Se Se In In Se Se In In Se Se In In Se Se In In Se Se In In Se Se In In Se Se In In Se Se In In Se Se In In Se Se In In Se Se In In Se Mg O O O Te Te O O O O Te Te O O O Mg Mg O O O Te Te O O O O Te Te O O O Mg Mg O O O Te Te O O O O Te Te O O O Mg Mg O O O Te Te O O O O Te Te O O O Mg Mg O O O Te Te O O O O Te Te O O O Mg Mg O O O Te Te O O O O Te Te O O O Mg Mg O O O Te Te O O O O Te Te O O O Mg Mg O O O Te Te O O O O Te Te O O O Mg", "substrate_atoms": 72, "positions_from_the_learned_potential_A": [[-6.03, 3.49, 7.69], [-8.04, 2.33, 8.96], [-8.04, 2.32, 11.75], [-4.02, 0.0, 13.02], [-8.04, 2.32, 16.13], [-6.03, 1.16, 17.4], [-6.03, 1.16, 20.19], [-8.04, 2.32, 21.46], [-6.03, 1.16, 24.56], [-8.05, 0.01, 25.84], [-10.02, 3.46, 28.62], [-6.02, 1.19, 29.86], [-8.04, 0.01, 7.69], [-10.05, 5.81, 8.96], [-10.06, 5.81, 11.75], [-6.03, 3.48, 13.02], [-10.06, 5.81, 16.13], [-8.04, 4.64, 17.4], [-8.04, 4.64, 20.19], [-10.06, 5.81, 21.46], [-8.04, 4.64, 24.56], [-10.05, 3.48, 25.83], [-12.06, 6.94, 28.66], [-8.04, 4.65, 29.89], [-2.01, 3.49, 7.69], [-4.02, 2.33, 8.96], [-4.02, 2.32, 11.75], [-0.0, 0.0, 13.02], [-4.02, 2.32, 16.13], [-2.01, 1.16, 17.4], [-2.01, 1.16, 20.19], [-4.02, 2.32, 21.46], [-2.01, 1.16, 24.56], [-4.02, 6.97, 25.8], [-6.07, 3.5, 28.59], [-2.05, 1.11, 29.86], [-4.02, 0.01, 7.69], [-6.03, 5.81, 8.96], [-6.03, 5.81, 11.75], [-2.01, 3.48, 13.02], [-6.03, 5.81, 16.13], [-4.02, 4.64, 17.4], [-4.02, 4.64, 20.19], [-6.03, 5.81, 21.46], [-4.02, 4.64, 24.56], [-6.03, 3.48, 25.82], [-8.04, 6.96, 28.64], [-4.06, 4.68, 29.85], [-10.05, 3.49, 7.69], [-12.06, 2.33, 8.96], [-0.0, 2.32, 11.75], [-8.04, 0.0, 13.02], [-0.0, 2.32, 16.13], [-10.06, 1.16, 17.4], [-10.06, 1.16, 20.19], [0.0, 2.32, 21.46], [-10.06, 1.16, 24.56], [-12.06, 6.96, 25.85], [-2.02, 3.45, 28.66], [-10.06, 1.15, 29.92], [-12.06, 0.01, 7.69], [-2.01, 5.81, 8.96], [-2.01, 5.81, 11.75], [-10.06, 3.48, 13.02], [-2.01, 5.81, 16.13], [-12.07, 4.64, 17.4], [0.0, 4.64, 20.19], [-2.01, 5.81, 21.46], [-0.0, 4.64, 24.56], [-2.01, 3.49, 25.84], [-4.05, 0.02, 28.56], [-12.04, 4.59, 29.89], [-7.6, 4.88, 52.44], [-4.61, 1.38, 52.74], [-6.04, 3.78, 52.79], [-3.14, 5.97, 52.79], [-6.06, 2.25, 51.75], [-3.14, 0.53, 51.75], [-8.14, 3.51, 51.14], [-7.07, 6.25, 51.13], [-5.02, 2.76, 50.24], [-4.16, 0.02, 50.23], [-9.14, 3.99, 49.62], [-6.08, 5.76, 49.62], [-8.88, 2.42, 48.66], [-6.34, 0.36, 48.66], [-7.62, 4.88, 48.65], [-4.59, 1.39, 48.6], [-7.61, 1.39, 47.39], [-4.6, 4.88, 47.34], [-3.36, 0.35, 47.28], [-5.83, 2.44, 47.29], [-3.1, 5.76, 46.32], [-6.08, 3.99, 46.31], [-7.28, 0.05, 45.78], [-7.95, 2.74, 45.78], [-4.26, 6.22, 44.89], [-4.92, 3.52, 44.89], [-6.12, 0.5, 44.35], [-9.1, 2.27, 44.35], [-6.37, 5.91, 43.39], [-8.84, 3.83, 43.39], [-7.61, 1.38, 43.33], [-4.59, 4.87, 43.28], [-7.61, 4.87, 42.12], [-4.59, 1.39, 42.07], [-5.83, 3.83, 42.02], [-3.36, 5.91, 42.01], [-6.08, 2.28, 41.04], [-3.1, 0.5, 41.05], [-7.94, 3.53, 40.5], [-7.27, 6.21, 40.51], [-4.92, 2.74, 39.63], [-4.26, 0.05, 39.62], [-9.1, 3.99, 39.08], [-6.12, 5.76, 39.08], [-8.84, 2.44, 38.11], [-6.37, 0.35, 38.12], [-7.6, 4.87, 38.06], [-4.59, 1.4, 38.01], [-7.6, 1.41, 36.78], [-4.57, 4.87, 36.72], [-3.34, 0.37, 36.74], [-5.84, 2.42, 36.71], [-3.06, 5.78, 35.76], [-6.08, 3.99, 35.74], [-7.14, 0.06, 35.14], [-8.04, 2.79, 35.14], [-4.05, 6.27, 34.24], [-5.08, 3.5, 34.22], [-6.13, 0.53, 33.61], [-9.07, 2.22, 33.66], [-6.17, 5.94, 32.61], [-9.14, 3.74, 32.58], [-7.62, 1.39, 32.65], [-4.53, 4.89, 32.89], [-1.57, 4.88, 52.44], [-10.64, 1.38, 52.74], [-0.01, 3.78, 52.79], [-9.17, 5.97, 52.79], [-0.02, 2.25, 51.75], [-9.18, 0.53, 51.75], [-2.11, 3.51, 51.14], [-1.03, 6.25, 51.13], [-11.06, 2.76, 50.24], [-10.2, 0.02, 50.23], [-3.1, 3.99, 49.62], [-0.05, 5.76, 49.62], [-2.84, 2.42, 48.66], [-0.31, 0.36, 48.66], [-1.58, 4.88, 48.65], [-10.63, 1.39, 48.6], [-1.58, 1.39, 47.39], [-10.63, 4.88, 47.34], [-9.39, 0.35, 47.28], [-11.86, 2.44, 47.29], [-9.14, 5.76, 46.32], [-0.05, 3.99, 46.31], [-1.24, 0.05, 45.78], [-1.91, 2.74, 45.78], [-10.29, 6.22, 44.89], [-10.96, 3.52, 44.89], [-0.08, 0.5, 44.35], [-3.06, 2.27, 44.35], [-0.34, 5.91, 43.39], [-2.81, 3.83, 43.39], [-1.58, 1.38, 43.33], [-10.62, 4.87, 43.28], [-1.57, 4.87, 42.12], [-10.62, 1.39, 42.07], [-11.86, 3.83, 42.02], [-9.39, 5.91, 42.01], [-0.05, 2.28, 41.04], [-9.14, 0.5, 41.05], [-1.9, 3.53, 40.5], [-1.24, 6.21, 40.51], [-10.95, 2.74, 39.63], [-10.29, 0.05, 39.62], [-3.06, 3.99, 39.08], [-0.08, 5.76, 39.08], [-2.81, 2.44, 38.11], [-0.34, 0.35, 38.12], [-1.57, 4.87, 38.06], [-10.62, 1.4, 38.01], [-1.58, 1.4, 36.84], [-10.57, 4.85, 36.75], [-9.36, 0.37, 36.7], [-11.89, 2.43, 36.77], [-9.07, 5.74, 35.78], [-0.08, 4.0, 35.81], [-1.15, 0.07, 35.22], [-2.03, 2.81, 35.28], [-10.07, 6.16, 34.25], [-11.22, 3.47, 34.27], [-0.02, 0.56, 33.77], [-2.94, 2.3, 33.69], [-0.15, 6.05, 32.66], [-2.88, 3.86, 32.71], [-1.36, 1.58, 32.79], [-10.71, 4.83, 32.94]], "relaxed_positions_A": [[-6.03, 3.49, 7.69], [-8.04, 2.33, 8.96], [-8.04, 2.32, 11.75], [-4.02, 0.0, 13.02], [-8.04, 2.32, 16.13], [-6.03, 1.16, 17.4], [-6.03, 1.16, 20.19], [-8.04, 2.32, 21.46], [-6.03, 1.16, 24.56], [-8.05, 0.01, 25.84], [-10.01, 3.46, 28.62], [-6.0, 1.19, 29.86], [-8.04, 0.01, 7.69], [-10.05, 5.81, 8.96], [-10.06, 5.81, 11.75], [-6.03, 3.48, 13.02], [-10.06, 5.81, 16.13], [-8.04, 4.64, 17.4], [-8.04, 4.64, 20.19], [-10.06, 5.81, 21.46], [-8.04, 4.64, 24.56], [-10.05, 3.48, 25.83], [-12.06, 6.94, 28.65], [-8.03, 4.66, 29.89], [-2.01, 3.49, 7.69], [-4.02, 2.33, 8.96], [-4.02, 2.32, 11.75], [0.0, 0.0, 13.02], [-4.02, 2.32, 16.13], [-2.01, 1.16, 17.4], [-2.01, 1.16, 20.19], [-4.02, 2.32, 21.46], [-2.01, 1.16, 24.56], [-4.03, 6.96, 25.8], [-6.06, 3.5, 28.59], [-2.05, 1.12, 29.85], [-4.02, 0.01, 7.69], [-6.03, 5.81, 8.96], [-6.03, 5.81, 11.75], [-2.01, 3.48, 13.02], [-6.03, 5.81, 16.13], [-4.02, 4.64, 17.4], [-4.02, 4.64, 20.19], [-6.03, 5.81, 21.46], [-4.02, 4.64, 24.56], [-6.03, 3.49, 25.81], [-8.04, 6.96, 28.64], [-4.05, 4.68, 29.85], [-10.05, 3.49, 7.69], [-12.06, 2.33, 8.96], [0.0, 2.32, 11.75], [-8.04, 0.0, 13.02], [0.0, 2.32, 16.13], [-10.06, 1.16, 17.4], [-10.06, 1.16, 20.19], [0.0, 2.32, 21.46], [-10.06, 1.16, 24.56], [-12.06, 6.96, 25.84], [-2.01, 3.45, 28.65], [-10.06, 1.15, 29.92], [-12.06, 0.01, 7.69], [-2.01, 5.81, 8.96], [-2.01, 5.81, 11.75], [-10.06, 3.48, 13.02], [-2.01, 5.81, 16.13], [-12.07, 4.64, 17.4], [0.0, 4.64, 20.19], [-2.01, 5.81, 21.46], [0.0, 4.64, 24.56], [-2.01, 3.49, 25.84], [-4.05, 0.03, 28.55], [-12.03, 4.59, 29.89], [-7.6, 4.88, 52.44], [-4.6, 1.38, 52.73], [-6.04, 3.78, 52.79], [-3.13, 5.97, 52.79], [-6.06, 2.25, 51.75], [-3.14, 0.53, 51.75], [-8.14, 3.51, 51.13], [-7.06, 6.25, 51.13], [-5.02, 2.75, 50.24], [-4.16, 0.02, 50.23], [-9.13, 3.99, 49.62], [-6.08, 5.76, 49.61], [-8.87, 2.42, 48.66], [-6.34, 0.36, 48.65], [-7.61, 4.88, 48.64], [-4.59, 1.39, 48.6], [-7.61, 1.39, 47.39], [-4.59, 4.88, 47.34], [-3.36, 0.35, 47.28], [-5.83, 2.44, 47.28], [-3.1, 5.76, 46.31], [-6.08, 3.99, 46.31], [-7.27, 0.05, 45.77], [-7.94, 2.74, 45.77], [-4.25, 6.21, 44.89], [-4.92, 3.52, 44.89], [-6.11, 0.5, 44.35], [-9.09, 2.27, 44.35], [-6.37, 5.91, 43.38], [-8.84, 3.83, 43.38], [-7.61, 1.38, 43.32], [-4.59, 4.87, 43.28], [-7.6, 4.87, 42.12], [-4.59, 1.38, 42.07], [-5.83, 3.82, 42.01], [-3.35, 5.91, 42.0], [-6.08, 2.27, 41.04], [-3.1, 0.5, 41.04], [-7.93, 3.52, 40.5], [-7.27, 6.21, 40.5], [-4.92, 2.74, 39.62], [-4.25, 0.05, 39.62], [-9.09, 3.99, 39.08], [-6.11, 5.76, 39.08], [-8.84, 2.43, 38.11], [-6.37, 0.35, 38.11], [-7.6, 4.87, 38.06], [-4.59, 1.39, 38.01], [-7.6, 1.4, 36.77], [-4.57, 4.87, 36.73], [-3.34, 0.36, 36.73], [-5.84, 2.43, 36.7], [-3.07, 5.78, 35.76], [-6.07, 3.99, 35.74], [-7.14, 0.05, 35.12], [-8.03, 2.79, 35.12], [-4.07, 6.27, 34.25], [-5.08, 3.5, 34.23], [-6.14, 0.53, 33.59], [-9.06, 2.23, 33.64], [-6.17, 5.95, 32.59], [-9.13, 3.73, 32.58], [-7.63, 1.38, 32.64], [-4.54, 4.89, 32.88], [-1.57, 4.88, 52.44], [-10.64, 1.38, 52.73], [-0.01, 3.78, 52.79], [-9.17, 5.97, 52.79], [-0.02, 2.25, 51.75], [-9.18, 0.53, 51.75], [-2.11, 3.51, 51.13], [-1.03, 6.25, 51.13], [-11.05, 2.75, 50.24], [-10.2, 0.02, 50.23], [-3.1, 3.99, 49.62], [-0.05, 5.76, 49.61], [-2.84, 2.42, 48.66], [-0.31, 0.36, 48.65], [-1.58, 4.88, 48.64], [-10.62, 1.39, 48.6], [-1.57, 1.39, 47.39], [-10.63, 4.88, 47.34], [-9.39, 0.35, 47.28], [-11.86, 2.44, 47.28], [-9.13, 5.76, 46.31], [-0.04, 3.99, 46.31], [-1.24, 0.05, 45.77], [-1.91, 2.74, 45.77], [-10.29, 6.21, 44.89], [-10.95, 3.52, 44.89], [-0.08, 0.5, 44.35], [-3.06, 2.27, 44.35], [-0.34, 5.91, 43.38], [-2.81, 3.83, 43.38], [-1.57, 1.38, 43.32], [-10.62, 4.87, 43.28], [-1.57, 4.87, 42.12], [-10.62, 1.38, 42.07], [-11.86, 3.82, 42.01], [-9.39, 5.91, 42.0], [-0.05, 2.27, 41.04], [-9.13, 0.5, 41.04], [-1.9, 3.52, 40.5], [-1.24, 6.21, 40.5], [-10.95, 2.74, 39.62], [-10.29, 0.05, 39.62], [-3.06, 3.99, 39.08], [-0.08, 5.76, 39.08], [-2.81, 2.43, 38.11], [-0.34, 0.35, 38.11], [-1.57, 4.87, 38.06], [-10.62, 1.39, 38.01], [-1.58, 1.4, 36.83], [-10.57, 4.85, 36.75], [-9.36, 0.37, 36.69], [-11.89, 2.43, 36.76], [-9.08, 5.74, 35.78], [-0.08, 4.0, 35.81], [-1.15, 0.07, 35.2], [-2.03, 2.8, 35.26], [-10.08, 6.16, 34.26], [-11.21, 3.47, 34.28], [-0.04, 0.56, 33.75], [-2.93, 2.3, 33.68], [-0.16, 6.04, 32.66], [-2.88, 3.87, 32.71], [-1.37, 1.58, 32.78], [-10.71, 4.83, 32.93]], "largest_force_eV_per_A": 0.034}, "run_times": ["structure search with the learned potential PET-MAD and D3 (200 atoms): 418 s on 16 vCPUs (Intel Xeon).", "r²SCAN+rVV10 potentials and edges of a bulk crystal in our DFT code, 2 runs (4 to 32 atoms): 8 s each on 16 vCPUs (AMD EPYC, Intel Xeon).", "HSE06 band edges of a bulk crystal in our DFT code (4 atoms): 13 s on 16 vCPUs (AMD EPYC).", "HSE06 band edges of a bulk crystal in our DFT code (32 atoms): 12 s on 60 vCPUs (AMD EPYC).", "r²SCAN+rVV10 relaxation of a slab in our DFT code, 3 runs (72 to 200 atoms): 81 to 684 s each on 16 vCPUs (Intel Xeon).", "r²SCAN+rVV10 single point of a slab in our DFT code, 3 runs (72 to 200 atoms): 142 to 658 s each on 16 vCPUs (Intel Xeon)."]}